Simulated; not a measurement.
{"reaction": "SiCl(CH3)3 + SiH3 → Si(CH3)3 + SiH3Cl", "what": "Abstraction in the gas: SiH3 takes Cl from Si.", "about": "One reaction of two uncharged molecules in the gas. The first is a precursor for atomic layer or chemical vapour deposition, a fragment of one or the product of its earlier exchanges, and the other a co-reactant, etchant, by-product or radical that it may meet. Such reactions run where doses overlap, and are only analogues of those on a surface. The reaction was listed by rule, so the same pair may react faster in another way, and its molecules may never have been made. Each is taken as a monomer, though some, such as BH3 and many of Al's, dimerise. Formulas show which atoms are joined, and no multiple bonds.", "method": {"program": "PySCF 2.15.1, in Gaussian basis sets with density fitting. Elements beyond Kr have scalar-relativistic core potentials, and lighter ones no relativity.", "search": "The learned potential OrbMol-v2 searched each molecule's shapes, conformers and spins. It sought the path from random guesses with the bonds half made, and by drawing the free molecules together, and followed each saddle down on both sides. Isomers of one complex are taken to interconvert freely.", "structures": "The lowest few forms of each molecule and the lowest path's saddles were relaxed in ωB97X-D3(BJ), in def2-TZVP with def2-SVP on C and H. So were that path's intermediates, and the reactants' complex and the deepest one where the potential binds them by over 34 kJ/mol, in one whole spin. That functional also gave the harmonic vibrations (by finite differences), the dipoles, the Mayer bond orders and the Hirshfeld charges, whose free atoms are spherical, spin-restricted Hartree–Fock ones.", "energies": "Single points on those structures in def2-TZVPD, with no counterpoise correction. ωB97M-V is the main method, and each molecule has the spin that is lowest in it. Open shells are unrestricted, and so is a singlet saddle, pair's complex or molecule with a partly filled d shell, where ωB97X-D3(BJ) finds that lower. Those states were tested for stability only in that functional, from which the others start. The d⁰ molecules of Cr, Ru and Os were tested too, unless a doubt says otherwise, but are taken as open shells only where all four functionals prefer that by 8 kJ/mol or more, since exact exchange favours it. Other singlet molecules are restricted and untested. r²SCAN has no exact exchange, and usually puts barriers too low. Spin–orbit coupling is left out, but for the levels of free O, OH and halogen atoms, which are from separate first-order PBE0 runs in our DFT code.", "CCSD(T)": "On restricted Hartree–Fock orbitals with a frozen core, in def2-TZVPP, plus MP2's change on going to def2-QZVPP. It isn't extrapolated to a complete basis. Transition metals' outer s and p shells, and the d shells of Ga to Br and In to I, are correlated in these valence bases with no counterpoise correction, which overbinds their saddles and complexes (by up to 26 kJ/mol, or 39%, in a few tests in MP2).", "thermal_terms": "Ideal gases at 1 bar, of rigid rotors with unscaled harmonic vibrations, each in one conformer. The entropy of modes under about 100 cm⁻¹ is damped by Grimme's formula. All the methods share these terms.", "rates": "Transition-state theory from the free reactants over each saddle, with Eckart's tunnelling. That is in series with their meeting, as hard spheres 5 Å across, and with the products' parting, by detailed balance with such a meeting (or for a single product, with its falling apart at kT/h). They're forward rates, in the limit of high pressure, with any complex in a steady state. An error of 10 kJ/mol changes one eightfold at 300 °C. The shared entropies' error can be tenfold too, and isn't in the spread."}, "known_errors": ["Against measurements on small molecules, ωB97M-V missed three of our five marks. Its reaction enthalpies are off by 7 kJ/mol on average (8%) in 27 cases with no transition metal, which passed, and by 20 (24%) in 14 with one, which missed. Its 16 rates of abstraction are off threefold on average, which passed. Its 12 other rates are off twentyfold, and their changes between like cases by 106%, which missed. The worst are its only two of transition metals: Ti(NMe2)4 with NH3 is ten million times too slow, for no known reason, and Fe(CO)4 with H2, which changes spin, 20,000 times too fast. Its 20 activation energies are off by 7 kJ/mol (42%), which missed. In that order CCSD(T), which lacks that Ti case, is off by 6%, 16%, elevenfold, eightfold and 21%. Four more cases have no calculated rate. Nearly all the rates are of silanes and germanes, and none is of Mo, W, Ru, Rh or Ir, nor of an exchange between centres, a silylation, an addition to an oxo or a transfer of O.", "In 47 random cases with a rate, most of them small, a separate search from other random starts gave one over ten times higher in 1 (2%), by 300,000 times, and over ten times lower in 2.", "DFT refines only the potential's lowest saddle for a stage, unless that fails. "], "molecules": {"SiCl(CH3)3": {"spin": "singlet", "reacting_bonds": ["Si–Cl 2.08 Å, order 1.09"], "charges_e": ["Si +0.39"], "dipole_D": 2.32, "symmetry_number": 3}, "SiH3": {"spin": "doublet", "dipole_D": 0.01, "symmetry_number": 3}, "Si(CH3)3": {"spin": "doublet", "dipole_D": 0.75, "symmetry_number": 3}, "SiH3Cl": {"spin": "singlet", "reacting_bonds": ["Si–Cl 2.05 Å, order 1.13"], "charges_e": ["Si +0.34"], "dipole_D": 1.34, "symmetry_number": 3}}, "reaction_enthalpy_at_298_K_kJ_mol": {"ωB97M-V": 41.8, "PW6B95-D3(BJ)": 35.4, "PBE0-D3(BJ)": 37.1, "r²SCAN-D4": 39.1, "CCSD(T)": 39.3, "range": "6.4 kJ/mol, 17% of their mean size", "signs": "agree"}, "of_which_zero_point_kJ_mol": 5.9, "reaction_entropy_at_298_K_J_mol_K": 8.6, "ωB97M-V_reaction_free_energy_at_1_bar_kJ_mol": {"100 °C": 38.7, "200 °C": 38.0, "300 °C": 37.5, "400 °C": 37.0}, "paths": [{"whole_spin": "doublet", "tries": 144, "path": "The lowest found. A lower one may exist.", "stages": [{"saddle_between": "the reactants' complex and the products' complex, by descents on the potential, whose saddle is like this one", "imaginary_mode_cm-1": "154i", "enthalpy_over_the_free_reactants_at_298_K_kJ_mol": {"ωB97M-V": 93.0, "PW6B95-D3(BJ)": 78.5, "PBE0-D3(BJ)": 77.4, "r²SCAN-D4": 82.0, "CCSD(T)": 102.0, "range": "24.6 kJ/mol, 28% of their mean size", "signs": "agree"}, "of_which_zero_point_kJ_mol": 9.3, "entropy_at_298_K_J_mol_K": -143.7, "parting": ["Si–Cl 2.53 Å, order 0.47"], "forming": ["Si–Cl 2.42 Å, order 0.55"], "other_bonds_between_the_two": ["Si–Si 2.55 Å, order 0.56"], "charge_on_the_first_reactants_atoms_e": 0.01, "spin_on_them": 0.62, "structure_Å": "C 0.00 0.00 0.00; H 0.89 0.47 0.45; H -0.74 0.78 -0.23; H 0.31 -0.47 -0.95; Si -0.67 -1.26 1.20; C 0.77 -2.41 1.57; H 1.67 -1.79 1.76; H 0.59 -3.06 2.43; H 0.99 -3.05 0.70; C -1.37 -0.39 2.69; H -0.64 0.36 3.05; H -1.59 -1.08 3.52; H -2.30 0.14 2.43; Cl -2.56 -1.56 -0.46; Si -2.34 -3.19 1.31; H -1.71 -3.60 2.62; H -3.77 -2.99 1.65; H -2.11 -4.31 0.37"}]}], "rates": {"°C": [100, 200, 300, 400], "log10_rate_constant_cm3_per_molecule_and_s": {"ωB97M-V": [-27.0, -24.1, -22.2, -20.8], "PW6B95-D3(BJ)": [-25.0, -22.5, -20.9, -19.7], "PBE0-D3(BJ)": [-24.8, -22.4, -20.8, -19.6], "r²SCAN-D4": [-25.4, -22.9, -21.2, -20.0], "CCSD(T)": [-28.2, -25.1, -23.0, -21.5], "range": [3.4, 2.7, 2.2, 1.9]}, "ωB97M-V_log10_chance_per_collision": [-17.6, -14.8, -12.9, -11.6], "ωB97M-V_limited_at_300_°C_by": "a saddle", "ωB97M-V_tunnelling_factor_at_the_highest_saddle": [1.0, 1.0, 1.0, 1.0]}, "run_times": ["search over shapes, conformers and spins, with the learned potential OrbMol-v2, 4 runs (4 to 14 atoms): 12 to 29 s each on 4 vCPUs (AMD EPYC, Intel Xeon).", "ωB97X-D3(BJ) relaxations and vibrations, and single points in four functionals, in PySCF (14 atoms): 279 s on 8 vCPUs (Intel Xeon).", "ωB97X-D3(BJ) relaxations and vibrations, and single points in four functionals, in PySCF, 3 runs (4 to 13 atoms): 22 to 464 s each on 4 vCPUs (AMD EPYC).", "search for a reaction's path, with the learned potential OrbMol-v2, 2 runs (18 atoms): 304 to 554 s each on 16 vCPUs (AMD EPYC, Intel Xeon).", "ωB97X-D3(BJ) saddle search and vibrations, and single points in four functionals, in PySCF (18 atoms): 1,164 s on 8 vCPUs (AMD EPYC).", "CCSD(T) in a triple-zeta basis, and MP2 in that and a quadruple-zeta one, in PySCF (18 atoms): 9,694 s on 32 vCPUs (AMD EPYC).", "CCSD(T) in a triple-zeta basis, and MP2 in that and a quadruple-zeta one, in PySCF, 2 runs (13 to 14 atoms): 504 to 1,891 s each on 16 vCPUs (AMD EPYC).", "CCSD(T) in a triple-zeta basis, and MP2 in that and a quadruple-zeta one, in PySCF, 2 runs (4 to 5 atoms): 16 to 24 s each on 4 vCPUs (AMD EPYC)."]}